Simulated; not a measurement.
{"formula": "Ba8Sb5Te", "space_group": "I-4", "property": "orbital make-up of the electronic states", "method": {"name": "r²SCAN+rVV10, with Löwdin's projections of the states", "program": "our DFT code", "known_error": "In our tests on 61 crystals, our DFT code and VASP agreed within 0.05 eV on a centre and 1 point on a share nine times in ten, but another choice of orbitals often changes a share by 10 to 60% of itself, and typically moves a centre by 0.1 eV, or by 0.3 for an early metal's d and 0.7 for a metal's p."}, "notes": ["Our DFT code projects the states on free atoms' orbitals, made orthogonal by Löwdin's method, and our own script averages over energy, so counts and shares are approximate.", "A shell's centre is the mean energy of the middle 80% of its filled states, over all its element's atoms, and its marks are the means around their 10% and 90% points. Its count includes its share of the bonds, so a formally empty shell has one too.", "Energies are from the Fermi level, and states are counted down to −17 eV. A shell may have gaps between its marks, so its centre is a mean and needn't be a level. Weight in a distant band can pull a mark far out, and the centre too.", "Densities of states are of both spins, and are converged to about 5%, except beside narrow peaks and in dips. Those at the Fermi level are averaged over about 0.1 eV, so beside a steep edge they take in its tail.", "The rest of the states lies in shells that aren't named, such as most elements' outer s, or in no orbital, as between the atoms. Most metals' empty p shells aren't projected on, so their neighbours' counts and shares take in part of that weight.", "The empty d shell of Ba is projected on for the shares, and not for the counts.", "The d shell of Ba is wide enough to take in part of the neighbours' states, so its weight at the Fermi level can be too high.", "These states are calculated without spin–orbit coupling, which would split Ba 5p, Sb 5p and Te 5p."], "caution": "The crystal's structure or ground state is in some doubt; see the notes after the results.", "values": {"filled_shells": {"Ba 5p": {"electrons_per_atom": 6.0, "centre_eV": -13.24, "lower_mark_eV": -13.5, "upper_mark_eV": -13.0}, "Sb 5s": {"electrons_per_atom": 1.8, "centre_eV": -7.59, "lower_mark_eV": -7.9, "upper_mark_eV": -7.5}, "Sb 5p": {"electrons_per_atom": 4.9, "centre_eV": -0.74, "lower_mark_eV": -1.6, "upper_mark_eV": -0.2}, "Te 5s": {"electrons_per_atom": 1.9, "centre_eV": -10.34, "lower_mark_eV": -11.1, "upper_mark_eV": -10.3}, "Te 5p": {"electrons_per_atom": 5.4, "centre_eV": -2.16, "lower_mark_eV": -2.4, "upper_mark_eV": -1.1}}, "states_at_the_fermi_level_per_eV_per_atom": 0.71, "mean_states_per_eV_per_atom_in_ranges_from_the_fermi_level": {"−1.5 to 0 eV": 1.29, "−0.3 to 0 eV": 1.21, "0 to 0.3 eV": 0.25, "0 to 1.5 eV": 0.049}, "shares_at_the_fermi_level_percent": {"Sb 5p": 74, "Ba 5d": 21, "Te 5p": 1, "the rest": 4}, "states_at_the_fermi_level_per_eV_per_atom_of_its_element": {"Ba 5d": 0.26, "Sb 5s": 0.006, "Sb 5p": 1.46, "Te 5s": 0.006, "Te 5p": 0.11}}, "structure": {"cell": {"a": 10.451, "c": 10.435}, "sites": [["Ba", "8g", 0.0733, 0.1755, 0.3025], ["Ba", "8g", 0.0728, 0.3214, 0.9445], ["Sb", "2a", 0, 0, 0], ["Sb", "8g", 0.1268, 0.2494, 0.6235], ["Te", "2c", 0, 0.5, 0.25]], "relaxed_in": "r²SCAN+rVV10", "starting_structure": "a guess, made by putting other elements into another crystal's structure, and relaxing or resizing it with learned potentials"}, "ground_state": {"method": "r²SCAN+rVV10", "program": "our DFT code", "energy_above_hull_meV_per_atom": 15, "magnetic_order": "none"}, "notes_on_the_results": {"notes": ["Within 1.5 eV of the Fermi level the density of states, per eV and atom and averaged over about 0.1 eV, is highest (1.80) at −0.60 eV. It stays above half of that from −1.13 to −0.03 eV. Unaveraged, it is under 0.002, as in a gap or a very light band, from about +0.33 to +1.58 eV.", "The remaining notes are on the crystal's structure and ground state.", "The ground state's Fermi level lies about 0.3 eV below a gap of about 1.2 eV, with 1 hole between them for every 14 atoms.", "Spin–orbit coupling takes the ground state's density of states at the Fermi level from 0.71 to 0.43 per eV per atom. So large a change may come from a sharp peak, and is then unreliable."]}, "run_times": {"this_property": ["Our DFT code, r²SCAN+rVV10 single point with density of states, 2 runs (14 atoms, 5×5×5 k-mesh, 9×9×9 k-mesh for the density of states): 1.7 to 2.0 min each on 16 vCPUs (AMD EPYC).", "Of these, the runs added for the analysis of the shells (methods run: r²SCAN+rVV10) used 33 vCPU-minutes.", "Of these, the runs added for the analysis of the Fermi level (methods run: r²SCAN+rVV10) used 27 vCPU-minutes.", "A calculation may also rest on runs that weren't added for it."]}}